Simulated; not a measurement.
{"material": "amorphous As₂₈S₇₂", "family": "chalcogenide glasses", "design": {"Ge": 0, "As": 28, "Sb": 0, "Si": 0, "Ga": 0, "chalcogens": {"S": 100}}, "nominal_atomic_percent": {"As": 28, "S": 72.0}, "method": "One small cell of this glass, which a learned potential quenched from the melt. r²SCAN-D3 in the DFT code relaxed the atoms without spin, in a cell whose volume the potential had set, and HSE06 was run on the result. A gap lies between a cell's highest filled and lowest empty levels at Γ. The gap without tail states leaves about four orbitals per hundred atoms out of each band. The formation energy is from the elements' crystals, with no correction. The quench is many orders of magnitude faster than any real melt's, and the glass has no hydrogen or pores, so a deposited film may be denser or lighter. This composition may crystallise or unmix when it is really melted. In tests r²SCAN-D3 lowered the potential's resting cells by 20 to 75 meV/atom, so the potential's structures are approximate.", "check_against_measurements": "None of these values has been checked against measurements.", "atoms_in_the_cell": {"As": 22, "S": 57}, "shows_crystalline_order": false, "formation_energy_ev_per_atom": -0.033, "r2scan_gap_ev": 1.833, "r2scan_gap_without_tail_states_ev": 2.3, "hse06_gap_ev": 2.513, "hse06_gap_without_tail_states_ev": 2.984, "relaxation": {"converged": true, "steps": 42, "energy_change_ev": -4.503, "largest_force_left_ev_per_angstrom": 0.056}, "structure_from_the_learned_potential": {"cubic_cell_side_angstrom": 12.914, "positions_angstrom": {"As": [[5.1, 10.672, 1.502], [10.912, 7.075, 5.101], [10.67, 5.327, 2.362], [11.384, 4.889, 8.716], [5.86, 3.872, 2.01], [12.163, 10.768, 12.278], [11.128, 11.044, 5.843], [12.802, 10.582, 2.819], [2.494, 1.738, 7.87], [2.989, 10.696, 4.217], [8.969, 0.837, 6.538], [7.833, 5.953, 10.541], [7.144, 3.457, 8.084], [10.528, 10.594, 9.139], [1.896, 9.145, 7.047], [6.858, 8.485, 0.056], [0.392, 4.02, 6.377], [8.799, 3.126, 0.201], [5.697, 8.874, 8.022], [3.241, 1.941, 0.776], [6.573, 11.339, 6.225], [2.942, 1.916, 4.433]], "S": [[4.735, 4.653, 10.138], [10.267, 3.209, 3.176], [0.73, 4.778, 8.486], [11.819, 5.144, 11.83], [4.663, 10.781, 7.367], [4.731, 7.424, 6.549], [11.79, 3.126, 11.51], [9.052, 6.046, 3.997], [4.966, 4.203, 8.174], [3.324, 5.315, 3.701], [7.623, 2.776, 11.18], [12.65, 8.488, 7.525], [2.031, 11.051, 2.182], [4.868, 9.614, 3.511], [8.535, 7.863, 3.168], [1.657, 3.302, 1.725], [3.805, 3.978, 5.172], [6.436, 0.643, 0.342], [12.737, 12.051, 4.579], [7.392, 1.774, 5.155], [8.666, 8.052, 10.108], [1.793, 8.832, 4.81], [7.341, 10.345, 1.233], [12.44, 9.337, 9.409], [7.863, 1.482, 1.548], [11.683, 11.869, 1.3], [7.185, 0.764, 11.365], [7.355, 3.707, 5.828], [5.591, 6.499, 10.462], [12.584, 7.875, 0.79], [5.081, 5.889, 2.799], [11.477, 12.193, 7.807], [10.24, 8.861, 3.819], [7.495, 12.611, 7.868], [11.029, 2.809, 9.632], [7.521, 9.345, 6.764], [2.927, 7.127, 7.473], [4.634, 8.949, 0.098], [4.479, 3.735, 0.232], [9.365, 12.197, 4.951], [2.165, 1.892, 11.521], [8.208, 5.43, 8.376], [7.365, 9.403, 10.903], [0.956, 5.507, 11.869], [12.108, 2.452, 3.579], [10.537, 11.78, 11.08], [0.509, 1.774, 6.763], [2.881, 0.105, 10.816], [11.009, 8.828, 12.773], [4.503, 1.258, 3.036], [7.54, 4.907, 0.861], [1.965, 12.723, 9.01], [11.046, 4.249, 6.559], [0.026, 2.072, 1.723], [1.107, 7.501, 12.287], [12.347, 6.088, 3.671], [3.759, 0.792, 6.236]]}}, "structure_relaxed_by_dft": {"cubic_cell_side_angstrom": 12.914, "positions_angstrom": {"As": [[4.809, 10.505, 0.863], [11.621, 7.719, 4.497], [10.19, 5.629, 2.231], [11.58, 5.316, 8.617], [5.779, 3.522, 1.967], [12.338, 11.328, 11.99], [11.038, 11.047, 5.529], [12.664, 11.0, 2.464], [2.229, 1.706, 8.034], [2.988, 11.108, 3.692], [9.041, 0.836, 6.398], [8.149, 5.277, 10.575], [7.045, 3.866, 7.938], [10.507, 10.698, 8.854], [1.237, 9.342, 6.617], [6.949, 8.277, 0.327], [0.713, 4.301, 6.433], [8.827, 2.555, 0.219], [5.541, 8.831, 8.376], [3.022, 2.084, 1.011], [6.562, 11.452, 7.071], [2.952, 1.29, 4.662]], "S": [[4.93, 4.733, 10.074], [10.011, 3.491, 3.13], [0.888, 4.788, 8.643], [11.92, 4.52, 12.266], [5.202, 11.035, 8.85], [4.416, 8.462, 6.391], [11.855, 2.898, 10.969], [8.973, 6.412, 4.018], [5.0, 4.938, 8.034], [3.732, 4.781, 4.134], [7.588, 2.058, 11.225], [12.354, 8.317, 7.605], [1.792, 11.789, 1.839], [4.234, 9.474, 2.832], [8.531, 8.349, 3.507], [1.383, 3.418, 1.86], [4.093, 3.164, 5.383], [6.179, 0.603, 0.635], [12.463, 12.329, 4.316], [7.224, 1.787, 5.37], [9.408, 6.949, 11.445], [0.773, 8.661, 4.454], [7.069, 10.428, 1.03], [12.243, 9.292, 9.39], [8.049, 0.895, 1.502], [11.433, 12.227, 0.934], [6.807, 0.205, 11.657], [7.666, 3.746, 5.784], [6.104, 6.235, 10.864], [1.113, 8.496, 12.429], [5.521, 5.347, 3.319], [11.622, 12.149, 7.45], [10.408, 9.151, 3.006], [7.99, 12.805, 8.208], [10.611, 3.36, 9.429], [7.458, 9.344, 7.289], [2.676, 7.673, 7.161], [4.845, 8.679, 12.43], [4.193, 3.934, 0.413], [8.994, 11.982, 4.997], [1.794, 1.793, 12.052], [8.332, 5.715, 8.318], [8.271, 8.655, 11.417], [0.928, 5.289, 12.139], [11.801, 2.825, 3.822], [10.41, 11.769, 10.824], [0.445, 2.023, 6.678], [2.836, 0.338, 10.909], [12.123, 9.164, 12.782], [4.511, 12.808, 3.668], [7.589, 4.379, 0.918], [1.474, 0.03, 9.438], [11.423, 4.87, 6.399], [12.783, 2.025, 2.207], [1.036, 7.004, 11.002], [12.279, 6.214, 2.96], [3.399, 0.322, 6.641]]}}, "run_times": ["a learned potential's quench at 0.5 K/ps in LAMMPS, 4 melts to a run, 4 runs (400 atoms): 6,921 to 7,105 s each on 4 vCPUs (AMD EPYC).", "a learned potential's quench of 6 small cells in LAMMPS (79 atoms): 285 s on 4 vCPUs (AMD EPYC).", "r²SCAN-D3 relaxation, 6 runs (78 to 79 atoms): 87 to 812 s each on 16 vCPUs (AMD EPYC, Intel Xeon).", "r²SCAN-D3 single point, 6 runs (78 to 79 atoms): 7 to 19 s each on 16 vCPUs (AMD EPYC, Intel Xeon).", "HSE06 single point, 6 runs (78 to 79 atoms): 14 to 43 s each on 16 vCPUs (AMD EPYC, Intel Xeon)."]}